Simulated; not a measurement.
{"property": "how strain changes a point defect's energies", "host": "monoclinic HfO2", "formula": "HfO2", "defect": "Ti on a site of Hf paired with an interstitial F", "symbol": "Ti_Hf–F_i", "method": "Plane-wave PAW DFT, in a supercell of 144 sites with one k-point away from Γ, Gaussian smearing of 0.01 eV and no symmetry, at 0 K and without vibrations, dispersion or spin–orbit coupling. Each charge starts from its own lowest site, structure and spin, which a search of many sites, rebonded shapes and random moves had found in r²SCAN and HSE06, without strain and with an older build. HSE06 relaxed the atoms to 0.005 eV/Å without strain, and to 0.01 at each strain of the series. DD-r²SCAN and r²SCAN each moved the atoms again, without strain. Each method has its own lattice and elastic constants, and its cutoff's middle is 510 eV in HSE06, 570 eV in DD-r²SCAN and 570 eV in r²SCAN. DD-r²SCAN is a dielectric-dependent global hybrid on r²SCAN, whose 22.0% of exact exchange is the inverse of r²SCAN's optical permittivity. Each relaxed cell was searched for lower electronic states, with an open shell's net spin held. A strained one starts from the unstrained structure and magnetic order, so another form may come lower under strain. Dipoles come from the stress less the perfect supercell's, averaged over the defect's own symmetry. Charged formation energies have Kumagai and Oba's correction, with r²SCAN's static permittivity and its slope in the strain. Their dipoles take the band edge's own slope, in place of the program's estimated offset.", "known_error": "Against measurements, and as a share of their mean size, HSE06 missed the volumes of 12 dopants in Si, Ge, GaAs and diamond by 20% on average, the pressure shifts of 16 levels in Si, Ge, GaAs and InP by 19%, and the traceless dipoles of 6 defects in Si and diamond by 26%, with every clear sign right. Most of those levels' shifts are largely the band's own. No other host was checked, and so no oxide or nitride.", "definitions": "Strain and stress are positive in tension. The conventional cell's a lies along x and its b in the plane of x and y, and tensors are listed as xx, yy, zz, yz, xz and xy. The elastic dipole is minus the formation energy's slope in the strain, with the atoms' chemical potentials fixed. The relaxation volume is that energy's slope in the pressure, where 1 Å³ is 6.24 meV/GPa. It's the crystal's change of volume at a fixed number of sites. An atom's listed neighbours are only its nearest, and may leave out bonds that are over about a tenth longer. A charged defect's values depend on where its electrons go, and have the Fermi level tied to the valence band's top unless they name the conduction band. Where a strain splits either edge, dipoles and slopes take its mean, while the series takes the highest valence state and the lowest conduction one. Under biaxial strain the crystal is a film on the named plane with a free face, and under uniaxial stress a bar along the named direction with free sides, both by linear elasticity. The values hold only for the printed form and its copies under the host's symmetry. Any form on an unlike site or along an unlike bond wasn't strained, though it can lie close in energy and have slopes of the other sign.", "notes": ["At the charge -3: In the search this pair lay above its separated parts at every Fermi level, so it isn't bound, and would last only while they can't move.", "By the search it can also take the charge 0, at which it wasn't strained.", "All the methods share a supercell and k-point that needn't have the host's symmetry. Where an unpaired electron has nearly equal orbitals to choose from, that can pick one or turn the dipole.", "At a biaxial strain of +2% in HSE06, the charge -2 may have changed its form, as an atom moved 0.31 Å.", "At a biaxial strain of +2% in HSE06, the charge -3 may have changed its form, as an atom moved 0.40 Å."], "host_crystal": {"space_group": "P2_1/c", "a_b_c_Å": {"HSE06": [5.127, 5.174, 5.302], "DD-r²SCAN": [5.102, 5.164, 5.274], "r²SCAN": [5.113, 5.182, 5.295]}, "β_in_HSE06_degrees": 99.6, "volume_per_atom_Å3": {"HSE06": 11.56, "DD-r²SCAN": 11.42, "r²SCAN": 11.53}, "bulk_modulus_GPa": {"HSE06": 209, "DD-r²SCAN": 202, "r²SCAN": 195}, "elastic_constants_in_HSE06_GPa": {"C11": 358, "C12": 180, "C13": 107, "C15": 45, "C22": 421, "C23": 174, "C25": -9, "C33": 305, "C35": 2, "C44": 97, "C46": -11, "C55": 101, "C66": 141}, "band_gap_eV": {"HSE06": 5.72, "DD-r²SCAN": 6.59, "r²SCAN": 4.59}, "gap_under_pressure_meV_per_GPa": {"HSE06": 0.4, "DD-r²SCAN": 7.8, "r²SCAN": 5.4}, "dipole_to_add_per_unit_charge_for_the_conduction_band_in_HSE06_eV": [0.9, 1.7, -2.1, 0.0, -2.7, 0.0]}, "states": [{"charge": -1, "net_spin_μB": 0, "structure_in_HSE06": {"point_group_within_0.1_Å": "1", "in_words": "One Ti has 6 O at 1.84 to 2.19 Å, and lies 0.23 Å from a site of Hf, which in the perfect crystal has 7 neighbours at a mean 2.15 Å. One F lies between the sites, with 3 Hf at 2.18 to 2.37 Å and 6 O at 2.26 to 2.60 Å. One O has 1 Ti at 1.94 Å, 2 Hf at 2.08 to 2.10 Å and 1 F at 2.26 Å, and lies 0.66 Å from a site of O, which in the perfect crystal has 3 neighbours at a mean 2.08 Å. The host's other largest moves are O by 0.39 Å.", "nearest_atoms_Å": ["Ti 0.31 -0.22 1.62", "O -0.54 0.68 0.13", "F 0.21 -0.41 -1.71", "O -0.81 0.96 2.49", "O -1.13 -1.44 1.27", "Hf 0.81 1.70 -1.08", "O 1.90 0.63 0.62", "Hf -1.86 -0.78 -0.61", "Hf 1.25 -0.39 -3.62", "O 1.07 -1.79 2.93", "O 1.53 0.67 3.20", "O 0.27 1.38 -3.18", "O 2.04 -1.92 -2.30", "O -0.96 -2.50 -1.27", "O 2.49 0.67 -2.01", "O -0.43 -1.50 -3.98"]}, "Bader_charges_and_volumes_in_HSE06": "Ti +2.41 e and 7.2 Å³; F -0.82 e and 9.9 Å³; O -1.27 e and 11.2 Å³; the perfect host's Hf +2.77 e and 9.8 Å³; the perfect host's O -1.39 e and 12.5 Å³", "elastic_dipole_eV": {"HSE06": [-5.1, -3.3, -1.6, 1.2, 0.5, -1.7], "DD-r²SCAN": [-4.9, -5.2, 0.6, 1.1, 0.5, -1.4], "r²SCAN": [-4.0, -4.1, 1.0, 1.1, 0.4, -1.5]}, "relaxation_volume_Å3": {"HSE06": -2.6, "DD-r²SCAN": -1.7, "r²SCAN": -1.2}, "relaxation_volume_with_the_Fermi_level_at_the_conduction_band_Å3": {"HSE06": -2.6, "DD-r²SCAN": -2.9, "r²SCAN": -2.1}, "slopes_of_the_formation_energy": {"meV_per_%_of_biaxial_strain": {"(0 0 1)": {"HSE06": 71, "DD-r²SCAN": 108, "r²SCAN": 91}}, "meV_per_%_of_strain_under_uniaxial_stress": {"[1 0 0]": {"HSE06": 38, "DD-r²SCAN": 31, "r²SCAN": 26}}}}, {"charge": -2, "net_spin_μB": 1, "structure_in_HSE06": {"point_group_within_0.04_Å": "1", "in_words": "One Ti has 7 O at 1.97 to 2.39 Å, and lies on a site of Hf, which in the perfect crystal has 7 neighbours at a mean 2.15 Å. One F lies between the sites, with 3 Hf at 2.19 to 2.39 Å and 6 O at 2.29 to 2.63 Å. One O has 2 Hf at 2.03 to 2.06 Å, 1 Ti at 2.12 Å and 1 F at 2.29 Å, and lies 0.72 Å from a site of O, which in the perfect crystal has 3 neighbours at a mean 2.08 Å. The host's other largest moves are O by 0.34 Å. The largest moments, in μB, are 0.87 on Ti.", "nearest_atoms_Å": ["Ti 0.36 -0.31 1.60", "O -0.64 0.78 0.09", "F 0.26 -0.42 -1.64", "O -1.19 -1.47 1.25", "O -0.80 1.03 2.49", "Hf 0.77 1.70 -1.05", "Hf -1.86 -0.73 -0.58", "O 1.94 0.69 0.58", "Hf 1.25 -0.37 -3.60", "O 1.08 -1.85 3.00", "O 1.60 0.70 3.23", "O 0.23 1.36 -3.14", "O 2.04 -1.91 -2.28", "O 1.54 -1.96 0.34", "O -0.97 -2.47 -1.27", "O 2.48 0.69 -2.03", "O -0.44 -1.48 -3.95"]}, "Bader_charges_and_volumes_in_HSE06": "Ti +2.08 e and 8.4 Å³; F -0.82 e and 9.9 Å³; O -1.32 e and 11.4 Å³", "elastic_dipole_eV": {"HSE06": [3.7, -0.2, 0.6, -0.7, 1.7, -1.5], "DD-r²SCAN": [5.0, -1.5, 4.4, -0.8, 1.7, -1.4], "r²SCAN": [4.6, -1.0, 3.7, -0.7, 1.6, -1.3]}, "relaxation_volume_Å3": {"HSE06": 1.1, "DD-r²SCAN": 3.1, "r²SCAN": 2.8}, "relaxation_volume_with_the_Fermi_level_at_the_conduction_band_Å3": {"HSE06": 1.0, "DD-r²SCAN": 0.6, "r²SCAN": 1.1}, "slopes_of_the_formation_energy": {"meV_per_%_of_biaxial_strain": {"(0 0 1)": {"HSE06": -24, "DD-r²SCAN": 11, "r²SCAN": 4}}, "meV_per_%_of_strain_under_uniaxial_stress": {"[1 0 0]": {"HSE06": -29, "DD-r²SCAN": -45, "r²SCAN": -39}}}}, {"charge": -3, "net_spin_μB": 2, "structure_in_HSE06": {"point_group_within_0.04_Å": "1", "in_words": "One Ti has 7 O at 2.09 to 2.37 Å, and lies on a site of Hf, which in the perfect crystal has 7 neighbours at a mean 2.15 Å. One F lies between the sites, with 3 Hf at 2.23 to 2.37 Å, 5 O at 2.31 to 2.51 Å and 1 O at 2.67 Å. One O has 2 Hf at 2.01 to 2.04 Å, 1 Ti at 2.27 Å and 1 F at 2.31 Å, and lies 0.78 Å from a site of O, which in the perfect crystal has 3 neighbours at a mean 2.08 Å. The host's other largest moves are O by 0.31 Å. The largest moments, in μB, are 1.57 on Ti.", "nearest_atoms_Å": ["Ti 0.43 -0.35 1.60", "F 0.26 -0.44 -1.61", "O -0.70 0.84 0.05", "Hf 0.74 1.68 -1.06", "Hf -1.85 -0.73 -0.56", "O -0.86 1.02 2.50", "O -1.28 -1.50 1.22", "Hf 1.23 -0.39 -3.61", "O 1.08 -1.92 3.04", "O 2.03 0.71 0.48", "O 1.62 0.71 3.26", "O 2.01 -1.93 -2.31", "O 0.18 1.33 -3.14", "O 1.54 -2.01 0.32", "O -0.99 -2.48 -1.29", "O 2.46 0.65 -2.08", "O -0.47 -1.49 -3.96"]}, "Bader_charges_and_volumes_in_HSE06": "Ti +1.66 e and 10.1 Å³; F -0.82 e and 9.9 Å³; O -1.33 e and 11.7 Å³", "elastic_dipole_eV": {"HSE06": [13.6, 3.8, 5.4, -1.3, 1.3, -2.3], "DD-r²SCAN": [16.1, 3.0, 10.8, -1.4, 1.2, -2.2], "r²SCAN": [13.5, 2.0, 8.8, -1.2, 0.6, -1.9]}, "relaxation_volume_Å3": {"HSE06": 6.4, "DD-r²SCAN": 9.8, "r²SCAN": 8.3}, "relaxation_volume_with_the_Fermi_level_at_the_conduction_band_Å3": {"HSE06": 6.2, "DD-r²SCAN": 6.0, "r²SCAN": 5.7}, "slopes_of_the_formation_energy": {"meV_per_%_of_biaxial_strain": {"(0 0 1)": {"HSE06": -120, "DD-r²SCAN": -84, "r²SCAN": -69}}, "meV_per_%_of_strain_under_uniaxial_stress": {"[1 0 0]": {"HSE06": -108, "DD-r²SCAN": -136, "r²SCAN": -116}}}}], "levels": [{"transition": "(-1/-2)", "above_the_valence_band_eV": {"HSE06": 3.93, "DD-r²SCAN": 4.29, "r²SCAN": 3.49}, "growth_of_its_distance_from_the_valence_band_meV_per_GPa": {"HSE06": 23, "DD-r²SCAN": 30, "r²SCAN": 25}, "growth_of_its_distance_from_the_conduction_band_meV_per_GPa": {"HSE06": -23, "DD-r²SCAN": -22, "r²SCAN": -20}}, {"transition": "(-2/-3)", "above_the_valence_band_eV": {"HSE06": 5.42, "DD-r²SCAN": 5.86, "r²SCAN": 4.57}, "growth_of_its_distance_from_the_valence_band_meV_per_GPa": {"HSE06": 33, "DD-r²SCAN": 42, "r²SCAN": 34}, "growth_of_its_distance_from_the_conduction_band_meV_per_GPa": {"HSE06": -32, "DD-r²SCAN": -34, "r²SCAN": -29}}], "agreement_of_the_methods": "Each of the defect's volumes and slopes has 3 methods. Of the 16 that aren't close to zero, they differ on the sign of 1 (the biaxial slope for the charge -2 on (0 0 1)), and their range is a median 33% of the largest size. They agree on the order of the charges' volumes.", "series_in_HSE06": {"hydrostatic_pressure": {"volume_change_%": [-1.5, 0.0, 1.5], "pressure_GPa": [3.05, 0.0, -3.16], "band_gap_eV": [5.732, 5.718, 5.723], "charge_-1": {"change_in_formation_energy_meV": [-37, 0, 55], "mean_distance_from_Ti_to_its_3_nearest_O_Å": [1.897, 1.897, 1.898], "mean_distance_from_F_to_its_3_nearest_Hf_Å": [2.267, 2.28, 2.295]}, "charge_-2": {"change_in_formation_energy_meV": [46, 0, -6], "mean_distance_from_Ti_to_its_5_nearest_O_Å": [2.072, 2.079, 2.087], "mean_distance_from_F_to_its_3_nearest_Hf_Å": [2.269, 2.284, 2.306]}, "charge_-3": {"change_in_formation_energy_meV": [157, 0, -96], "mean_distance_from_Ti_to_its_6_nearest_O_Å": [2.185, 2.198, 2.213], "mean_distance_from_F_to_its_3_nearest_Hf_Å": [2.269, 2.284, 2.308]}, "(-1/-2)_above_the_valence_band_eV": [4.012, 3.929, 3.868], "(-2/-3)_above_the_valence_band_eV": [5.536, 5.424, 5.333]}, "biaxial_strain_on_(0 0 1)": {"strain_%": [-2.0, -1.0, 0.0, 1.0, 2.0], "stress_GPa": [-8.91, -4.41, 0.0, 4.24, 8.28], "volume_change_per_unit_strain": 1.08, "band_gap_eV": [5.882, 5.782, 5.718, 5.67, 5.63], "rise_of_the_valence_top_beyond_its_mean_slope_meV": [-37, -8, 0, -7, -28], "charge_-1": {"change_in_formation_energy_meV": [-144, -75, 0, 64, 96], "mean_distance_from_Ti_to_its_3_nearest_O_Å": [1.905, 1.901, 1.897, 1.893, 1.886], "mean_distance_from_F_to_its_3_nearest_Hf_Å": [2.25, 2.263, 2.28, 2.305, 2.349]}, "charge_-2": {"change_in_formation_energy_meV": [72, 23, 0, -23, -68], "mean_distance_from_Ti_to_its_5_nearest_O_Å": [2.059, 2.069, 2.079, 2.09, 2.103], "mean_distance_from_F_to_its_3_nearest_Hf_Å": [2.257, 2.266, 2.284, 2.318, 2.377]}, "charge_-3": {"change_in_formation_energy_meV": [243, 110, 0, -114, -271], "mean_distance_from_Ti_to_its_6_nearest_O_Å": [2.178, 2.188, 2.198, 2.212, 2.228], "mean_distance_from_F_to_its_3_nearest_Hf_Å": [2.264, 2.268, 2.284, 2.329, 2.412]}, "(-1/-2)_above_the_valence_band_eV": [4.144, 4.027, 3.929, 3.842, 3.764], "(-2/-3)_above_the_valence_band_eV": [5.595, 5.511, 5.424, 5.333, 5.221]}, "uniaxial_stress_along_[1 0 0]": {"strain_%": [-1.0, 0.0, 1.0], "stress_GPa": [-2.48, 0.0, 2.59], "volume_change_per_unit_strain": 0.49, "band_gap_eV": [5.737, 5.718, 5.7], "charge_-1": {"change_in_formation_energy_meV": [-38, 0, 37], "mean_distance_from_Ti_to_its_3_nearest_O_Å": [1.898, 1.897, 1.896], "mean_distance_from_F_to_its_3_nearest_Hf_Å": [2.267, 2.28, 2.302]}, "charge_-2": {"change_in_formation_energy_meV": [30, 0, -30], "mean_distance_from_Ti_to_its_5_nearest_O_Å": [2.075, 2.079, 2.085], "mean_distance_from_F_to_its_3_nearest_Hf_Å": [2.269, 2.284, 2.316]}, "charge_-3": {"change_in_formation_energy_meV": [107, 0, -106], "mean_distance_from_Ti_to_its_6_nearest_O_Å": [2.192, 2.198, 2.207], "mean_distance_from_F_to_its_3_nearest_Hf_Å": [2.269, 2.284, 2.322]}, "(-1/-2)_above_the_valence_band_eV": [3.996, 3.929, 3.862], "(-2/-3)_above_the_valence_band_eV": [5.502, 5.424, 5.348]}}, "run_times": ["HSE06 relaxation and search for lower states of the perfect supercell, in the DFT code (144 atoms): 42 s on one H200.", "HSE06 relaxation and search for lower states, in the DFT code, 3 runs (145 atoms): 46 to 59 s each on one H100.", "HSE06 relaxations and searches for lower states under strain of the perfect supercell, in the DFT code, 2 runs (144 atoms): 76 to 92 s each on one H200.", "HSE06 relaxations and searches for lower states under strain of the perfect supercell, in the DFT code (144 atoms): 138 s on one H100.", "HSE06 relaxations and searches for lower states under strain, in the DFT code, 3 runs (145 atoms): 298 to 437 s each on one H100.", "DD-r²SCAN relaxation and search for lower states of the perfect supercell, in the DFT code (144 atoms): 56 s on one H200.", "DD-r²SCAN relaxation and search for lower states, in the DFT code, 3 runs (145 atoms): 59 to 84 s each on one H100.", "r²SCAN relaxation and search for lower states of the perfect supercell, in the DFT code (144 atoms): 178 s on 16 vCPUs (AMD EPYC).", "r²SCAN relaxation and search for lower states, in the DFT code, 3 runs (145 atoms): 300 to 629 s each on 16 vCPUs (AMD EPYC, Intel Xeon)."]}